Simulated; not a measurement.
{"formula": "Ba4GdTc3O12", "space_group": "C2/m", "property": "Bader charges", "method": {"name": "r²SCAN, with Bader's analysis of the density", "program": "our DFT code", "known_error": "In our tests on over 100 crystals, our DFT code's and VASP's mean charges of an element differed by 0.01 e in the median, and by about 0.3 e at most, in perchlorates, where our DFT code's match a calculation with all the electrons."}, "notes": ["Sites are numbered by element in the order of the structure's list, and are given only where an element's atoms differ by 0.05 e or more.", "A Bader charge is not an oxidation state: in a salt it's usually smaller, and in an alloy it also counts how the atoms share the space.", "Our own script averages the atoms' charges, and gives any maximum of the density on a bond between two like atoms of a non-metal or metalloid to those atoms.", "Electrons between the atoms, as in an electride, count as an atom's unless the density has a maximum there.", "The remaining notes are on the crystal's structure and ground state.", "Without a U, r²SCAN can turn an insulating oxide or halide with moments into a metal.", "r²SCAN can give a metal moments that are too large, or that the real one lacks, and can choose the wrong order."], "caution": "The crystal's structure or ground state is in some doubt; see the notes after the results.", "structure": {"cell": {"a": 10.338, "b": 5.925, "c": 10.248, "beta": 107.74}, "sites": [["Ba", "4i", 0.1327, 0, 0.3958], ["Ba", "4i", 0.2852, 0, 0.8458], ["Gd", "2a", 0, 0, 0], ["Tc", "2d", 0, 0.5, 0.5], ["Tc", "4i", 0.4042, 0, 0.2381], ["O", "4i", 0.2098, 0, 0.1488], ["O", "4i", 0.3933, 0, 0.6359], ["O", "8j", 0.0622, 0.2664, 0.8746], ["O", "8j", 0.1225, 0.2678, 0.6218]], "relaxed_in": "r²SCAN", "starting_structure": "a guess, made by putting other elements into another crystal's structure, and relaxing or resizing it with learned potentials"}, "values": {"mean_charges_e": {"Ba": 1.62, "Gd": 2.11, "Tc": 2.07, "O": -1.23}, "charges_of_unlike_sites_e": {"Tc1": 1.92, "Tc2": 2.14}, "mean_basin_volumes_Å3": {"Ba": 23.3, "Gd": 13.8, "Tc": 9.9, "O": 13.5}}, "ground_state": {"method": "r²SCAN", "program": "our DFT code", "energy_above_hull_meV_per_atom": 24, "magnetic_order": "antiferromagnetic", "kind_of_order_is_decided_in_this_method": false}, "notes_on_the_results": {"notes": ["The remaining notes are on the crystal's structure and ground state.", "The crystal's relaxation began in space group R-3m with 20 atoms in the primitive cell, and didn't keep that symmetry.", "The magnetic order is undecided, since the lowest states are too close to rank with confidence.", "The magnetic order is in doubt, since the runs that ranked the orders may have filled the orbitals differently.", "The ground state's Fermi level lies about 0.3 eV below a gap of about 0.7 eV, with 2 holes between them for every 40 atoms."]}, "run_times": {"this_property": ["Our DFT code, r²SCAN single point with Bader charges (40 atoms, 196 k-points, spin-polarised): 12 min on 16 vCPUs (Intel Xeon)."]}}